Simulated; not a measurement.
{"formula": "Sc6SbTe2", "space_group": "Pnma", "property": "Bader charges", "method": {"name": "r²SCAN, with Bader's analysis of an all-electron density by linearised augmented plane waves (LAPW), on the structure that was relaxed by PAW", "program": "The DFT code, after a first analysis in the DFT code", "known_error": "LAPW is used since a first analysis by PAW showed a very flat density between the atoms. There a small change of the density can create, remove or multiply the electrons outside the atoms, and the DFT code warns that even a small error or strain can change an atom's charge by over 1 e. We give no figure for LAPW's own error, and these values are for one functional, one volume and one k-mesh, and for its default basis. A larger basis can still change or remove a faint maximum."}, "notes": ["Sites are numbered by element in the order of the structure's list, and are given only where an element's atoms differ by 0.05 e or more.", "A Bader charge is not an oxidation state: in a salt it's usually smaller, and in an alloy it also counts how the atoms share the space.", "Our own script averages the atoms' charges, and gives any maximum of the density on a bond between two like atoms of a non-metal or metalloid to those atoms.", "Electrons between the atoms, as in an electride, count as an atom's unless the density has a maximum there.", "The values leave out spin–orbit coupling."], "caution": "The crystal's structure or ground state is in some doubt; see the notes after the results.", "structure": {"cell": {"a": 19.947, "b": 4.02, "c": 10.713}, "sites": [["Sc", "4c", 0.0078, 0.25, 0.1052], ["Sc", "4c", 0.1066, 0.25, 0.8399], ["Sc", "4c", 0.162, 0.25, 0.5332], ["Sc", "4c", 0.2736, 0.25, 0.2522], ["Sc", "4c", 0.3629, 0.25, 0.569], ["Sc", "4c", 0.4695, 0.25, 0.8767], ["Sb", "4c", 0.424, 0.25, 0.1442], ["Te", "4c", 0.1254, 0.25, 0.2742], ["Te", "4c", 0.2357, 0.25, 0.9667]], "relaxed_in": "r²SCAN", "starting_structure": "a guess, made by putting other elements into another crystal's structure, and relaxing or resizing it with learned potentials"}, "values": {"mean_charges_e": {"Sc": 0.94, "Sb": -2.28, "Te": -1.69}, "charges_of_unlike_sites_e": {"Sc1": 0.65, "Sc2": 0.81, "Sc3": 1.08, "Sc4": 1.18, "Sc5": 0.57, "Sc6": 1.37, "Te1": -1.63, "Te2": -1.75}, "mean_basin_volumes_Å3": {"Sc": 16.9, "Sb": 38.7, "Te": 37.4}}, "ground_state": {"method": "r²SCAN", "program": "dft", "energy_above_hull_meV_per_atom": 0, "magnetic_order": "ferromagnetic", "kind_of_order_is_decided_in_this_method": false}, "notes_on_the_results": {"notes": ["LAPW finds no maxima of the density that belong to no atom, but a small change of the density could create some.", "A run by PAW on the same build, with a cutoff of 700 eV, has no electrons outside the atoms, and the same charges within 0.01 e.", "The LAPW run was spin-polarised, and its cell of 36 atoms ended with an absolute magnetisation of 2.91 μB, for the first analysis's 2.79. Its warning lost_moment compares with the moments that it began with.", "The remaining notes are on the crystal's structure and ground state.", "The magnetic order is undecided, since the lowest states are too close to rank with confidence. DFT often gives a metal weak moments that the real one lacks, so this one's may not be real."]}, "run_times": {"this_property": ["r²SCAN single point with Bader charges (36 atoms, 108 k-points, spin-polarised): 3.6 min on 16 vCPUs (AMD EPYC).", "r²SCAN all-electron LAPW single point with Bader charges (36 atoms, 108 k-points, spin-polarised): 30 min on 16 vCPUs (Intel Xeon).", "r²SCAN single point with Bader charges (36 atoms, 108 k-points, spin-polarised, 700 eV cutoff): 4.6 min on 16 vCPUs (Intel Xeon).", "Together these used 10 vCPU-hours."]}}